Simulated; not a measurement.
{"property": "binding of a point defect to a dislocation", "host": "Rh", "host_structure": "fcc", "dislocation": "1/2⟨110⟩ edge dislocation", "burgers_vector": "1/2⟨110⟩, 2.67 Å long", "line": "⟨112⟩", "glide_plane": "{111}", "defect": "Zr in place of Rh", "series": ["Substitutes for Rh, and its vacancy, at the 1/2⟨110⟩ edge dislocation in Rh, by defect", "Zr in place of Rh at the dislocations of Rh, by dislocation", "Substitutional Zr at the 1/2⟨110⟩ edge dislocation in fcc elements, by host"], "definition": "The defect's energy in the perfect crystal less that at its best place found at the core, each over the same cell without it, so that a positive value means attraction. The defect is defined by the atoms added and removed, and may take any shape.", "cell": "A periodic cell of 744 atoms, 9.3 Å long along the line, has two straight dislocations of opposite sign. Each lies 24 Å from the nearest other, and the cell was strained to cancel its mean normal stresses across the line, which leaves shear stresses of up to 1.4 GPa. Like dislocations repeat every 42 Å on a glide plane, which makes a split or spread core narrower than a lone one. One dislocation takes the defect.", "method": "Plane-wave PAW DFT in our DFT code, at 0 K, with no vibrations or spin–orbit coupling. Every run has a cutoff of 330 eV (the middle of its fade, and below the program's default for many elements), with our DFT code's larger frozen core for Rh, and Gaussian smearing of 0.25 eV. PBEsol relaxed the structures, at its own lattice. The values in r²SCAN and RPBE are single points on those, scaled to each one's own volume. Each supercell's energy follows our DFT code's search for lower electronic states, magnetic ones included. The reference is a perfect supercell of 288 atoms with the same length along the line. Forces are under 0.02 eV/Å, with the atoms over 11 Å across the line from the defect held, on a 1×1×2 k-mesh that is shifted by a quarter step. Half-shifted meshes of 2×2×7 and 3×3×7 in the two cells, run from the same moments with no new search, change PBEsol's binding by -0.05 eV, which is added to each method's value. They also decide between places within 0.08 eV.", "search": "At the core the learned potential PET-MAD made 47 relaxations, from unlike sites and from random leaps. DFT relaxed 5 structures: the lowest of those and some sites picked for their strain or bonding. The perfect crystal was searched likewise, with 1 in DFT.", "known_errors": "This kind of calculation narrowly missed its check against measurements. r²SCAN gave 9 of 13 bindings within a factor of 1.5 (median error 18%), while H in Al, N in Fe, O in Ta and Ag in Al were 36 to 70% too weak. Differences between like cases had 13 of 16 signs right, but a median error of 53%, where 50% was allowed. That covers only the hosts Al, Fe, Ni, Cu, Ag, Ta and W. In a test with embedded-atom potentials, this cell bound a vacancy 16% more strongly in Al and 26% more strongly in Cu than a cell over twice as wide. In 5 DFT repeats, a line at least half as long again changed the binding by 0.015 eV (3%) on average. In 11 random cases, a search twice as wide and from another seed changed none by over 0.03 eV (3%). On nine bindings in Al, Cu, Mo and W, eight of them in smaller cells, r²SCAN in VASP differed by 0.012 eV (2%) on average, and by at most 0.035 eV (9%). On 27 in Al, Nb and Ta it differed by 0.029 eV (4%) on average, and most for Fe, whose moments differed too: by 0.12 eV (14%) in Ta, and by 0.23 eV in Nb, where our DFT code found no binding. In 58 tests of r²SCAN, PBEsol and RPBE on small cells, these settings gave forces within 0.5% of those at 600 eV with the default cores.", "binding_energy_eV": {"PBEsol": 0.78, "r²SCAN": 0.75, "RPBE": 0.65}, "agreement": "All find attraction. They span 0.13 eV, or 18% of their mean size.", "by_place": {"about": "PBEsol's binding at each unlike place that it relaxed, on the relaxations' mesh, plus the finer meshes' change of the best place's binding. So the other rows can be 0.1 eV off.", "columns": ["x from the core's middle (Å)", "y", "the clean site's volume (% over the crystal's)", "nearest atoms", "binding (eV)"], "rows": [[-2.7, 1.3, 6.7, "13 Rh at 2.62–3.27 Å", 0.78], [-4.1, 1.3, 7.6, "13 Rh at 2.63–3.15 Å", 0.77], [18.4, -0.3, 0.0, "12 Rh at 2.70–2.72 Å", 0.02, "between the dislocations"], [-3.7, -3.1, -3.2, "12 Rh at 2.60–2.75 Å", -0.24], [-4.9, -0.8, -2.3, "11 Rh at 2.58–2.81 Å", -0.26]]}, "structures_in_PBEsol": {"about": "Of the main states. Atoms are given in Å from the guest, with z along the line, and at the core y normal to {111}. The crystal's nearest neighbours are 2.67 Å apart. A Löwdin charge depends on its basis, and suits only a comparison of the two places.", "clean_core": {"atoms_unlike_the_crystal's_by_common_neighbour_analysis_in_4.63_ang_of_line": {"hcp": 10, "other": 8}}, "at_the_core": {"ang_from_the_core's_middle": 3.0, "side": "away from the extra half-plane (stretched)", "clean_site's_Voronoi_volume_percent_over_the_crystal's": 6.7, "nearest_atoms": "13 Rh at 2.62–3.27 Å", "ang_off_its_site": 0.06, "host_atoms_that_moved_over_0.3_bonds": 0, "Lowdin_charge_e": 0.19, "moment_added_to_the_cell_muB": 0.0, "atoms": ["Zr 0.00 0.00 0.00", "Rh 0.37 -2.25 -1.29", "Rh -1.43 2.20 0.58", "Rh 1.50 2.15 0.64", "Rh -1.46 0.03 2.28", "Rh -0.94 -2.27 1.16", "Rh 1.52 0.01 -2.29", "Rh 0.02 2.14 -1.73", "Rh 1.53 0.02 2.39", "Rh -1.52 0.05 -2.44", "Rh 1.63 -2.18 1.04", "Rh 2.95 0.02 0.04", "Rh -2.97 0.11 -0.17", "Rh -2.16 -2.17 -1.14", "Rh 0.03 2.13 2.92", "Rh 2.90 -2.19 -1.29", "Rh 2.91 2.13 -1.66", "Rh -2.80 2.25 -1.75"]}, "in_the_perfect_crystal": {"nearest_atoms": "12 Rh at 2.70–2.71 Å", "ang_off_its_site": 0.0, "host_atoms_that_moved_over_0.3_bonds": 0, "Lowdin_charge_e": 0.13, "moment_added_to_the_cell_muB": 0.0, "atoms": ["Zr 0.00 0.00 0.00", "Rh -1.35 0.00 -2.34", "Rh 1.35 0.00 2.34", "Rh 1.36 0.00 -2.34", "Rh -1.36 0.00 2.34", "Rh 0.00 2.21 -1.57", "Rh -1.35 -2.21 -0.78", "Rh 0.00 -2.21 1.57", "Rh 1.35 2.21 0.78", "Rh -1.36 2.21 0.78", "Rh 1.36 -2.21 -0.78", "Rh 2.71 0.00 0.00", "Rh -2.71 0.00 0.00", "Rh 0.00 -2.18 -3.08", "Rh 0.00 2.18 3.08", "Rh 2.67 -2.18 1.54", "Rh -2.67 2.18 -1.54", "Rh 2.67 2.18 -1.54", "Rh -2.67 -2.18 1.54"]}}, "run_times": ["PBEsol relaxation of the host alone in the dipole's cell, with a search for lower electronic states, in our DFT code (744 atoms): 226 s on one H200.", "a search of a defect's sites and shapes, with the learned potential PET-MAD, 2 runs (288 to 744 atoms): 71 to 180 s each on 16 vCPUs (Intel Xeon).", "PBEsol relaxation of the defect in the dipole's cell, with a search for lower electronic states, in our DFT code, 5 runs (744 atoms): 227 to 237 s each on one H100.", "PBEsol single point of the host alone in the dipole's cell, on a finer mesh, in our DFT code (744 atoms): 194 s on one H200.", "PBEsol single point of the defect in the dipole's cell, on a finer mesh, in our DFT code, which lacked memory, which ended unfinished, 2 runs: 4 s each on 32 vCPUs (Intel Xeon).", "PBEsol single point of the host alone in the dipole's cell, on a finer mesh, in our DFT code (744 atoms): 136 s on one H100.", "PBEsol single point of the defect in the dipole's cell, on a finer mesh, in our DFT code, 2 runs (744 atoms): 162 s each on one H100.", "r²SCAN single point of the defect in the dipole's cell, with a search for lower electronic states, in our DFT code (744 atoms): 397 s on one H100.", "r²SCAN single point of the host alone in the dipole's cell, with a search for lower electronic states, in our DFT code (744 atoms): 344 s on one H200.", "RPBE single point of the defect in the dipole's cell, with a search for lower electronic states, in our DFT code (744 atoms): 215 s on one H100.", "RPBE single point of the host alone in the dipole's cell, with a search for lower electronic states, in our DFT code (744 atoms): 210 s on one H200.", "PBEsol relaxation of the host alone in the perfect supercell, with a search for lower electronic states, in our DFT code (288 atoms): 783 s on 16 vCPUs (AMD EPYC).", "PBEsol relaxation of the defect in the perfect supercell, with a search for lower electronic states, in our DFT code (288 atoms): 1,241 s on 16 vCPUs (AMD EPYC).", "PBEsol single point of the host alone in the perfect supercell, on a finer mesh, in our DFT code (288 atoms): 35 s on one H200.", "PBEsol single point of the defect in the perfect supercell, on a finer mesh, in our DFT code (288 atoms): 35 s on one H100.", "r²SCAN single point of the defect in the perfect supercell, with a search for lower electronic states, in our DFT code (288 atoms): 46 s on one H100.", "r²SCAN single point of the host alone in the perfect supercell, with a search for lower electronic states, in our DFT code (288 atoms): 1,391 s on 16 vCPUs (AMD EPYC).", "RPBE single point of the defect in the perfect supercell, with a search for lower electronic states, in our DFT code (288 atoms): 29 s on one H100.", "RPBE single point of the host alone in the perfect supercell, with a search for lower electronic states, in our DFT code (288 atoms): 789 s on 16 vCPUs (AMD EPYC)."]}